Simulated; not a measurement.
{"formula": "Fr2AgScCl6", "space_group": "Fm-3m", "property": "effective masses", "method": {"name": "r²SCAN+rVV10 without spin–orbit coupling or phonons, as the bare bands' conductivity masses, averaged over each edge's carriers at 300 K", "program": "The DFT code and BoltzTraP2 26.3.1", "known_error": "We have no test on bands as narrow as its electrons', whose masses depend strongly on the functional, and whose real carriers often hop as small polarons, while in our tests the holes' masses of nine semiconductors were 13% off HSE06's."}, "notes": ["The distance to the next band is the least at one k-point, among the states within 0.1 eV of the edge.", "Spin–orbit coupling on its heavy atoms can change the masses markedly.", "Spin–orbit coupling splits a degenerate valence top, and in our tests on nine cubic crystals made the holes' density-of-states mass 1.8 times lighter.", "The remaining notes are on the crystal's structure and ground state.", "Nearly all the compounds of Fr from which the hull is built are copies of like elements' compounds, so a missing competing phase is likelier than usual.", "r²SCAN+rVV10 puts Cu's and Ag's filled d levels too high, so such a compound's gap is typically 1 to 2 eV too narrow, and can close."], "structure": {"cell": {"a": 10.437}, "sites": [["Fr", "8c", 0.25, 0.25, 0.25], ["Ag", "4a", 0, 0, 0], ["Sc", "4b", 0.5, 0.5, 0.5], ["Cl", "24e", 0.2611, 0, 0]], "relaxed_in": "r²SCAN+rVV10", "starting_structure": "a guess, made by putting other elements into another crystal's structure, with its cell estimated from like compounds, by learned potentials and a fit to DFT's volumes"}, "values": {"electron_mass_mₑ": 11, "electron_density_of_states_mass_mₑ": 21, "effective_density_of_conduction_states_at_300_K_per_cm3": 2.4e+21, "conduction_bottom_at": "X", "distance_to_the_next_conduction_band_eV": 0.0, "hole_mass_mₑ": 1.2, "hole_density_of_states_mass_mₑ": 9.0, "effective_density_of_valence_states_at_300_K_per_cm3": 6.8e+20, "valence_top_at": "L", "distance_to_the_next_valence_band_eV": 0.0}, "ground_state": {"method": "r²SCAN+rVV10", "program": "dft", "energy_above_hull_meV_per_atom": 0, "magnetic_order": "none"}, "notes_on_the_results": {"notes": ["Two bands meet at the valence top, to within 5 meV."]}, "run_times": {"this_property": ["r²SCAN+rVV10 single point with band energies, 2 runs (10 atoms, 3×3×3 k-mesh): 11 s (bands at 1 k-point) and 34 s (bands at 16 k-points) on 4 vCPUs (Intel Xeon).", "r²SCAN+rVV10 single point with band energies, 5 runs (10 atoms, 3×3×3 k-mesh): from 13 s (bands at 251 k-points) to 24 s (bands at 96 k-points) on 16 vCPUs, summing to 85 s.", "BoltzTraP2, band interpolation and Boltzmann transport (10 atoms, 6 bands, 417 irreducible k-points): 10 s on 4 vCPUs (Intel Xeon).", "Together these used 26 vCPU-minutes."]}}